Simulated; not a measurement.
{"series": "incorporation of an adatom, as the crystal changes (dopant: Ge; its sublattice: cation sites; face: (11-20); cover: none)", "what_changes": "the crystal", "about": "These values are gathered from the members' own records, and the series may have further members that aren't given here. A pair of members is compared in the methods that have both. The methods disagree on it if two put it in opposite orders, each by more than any stated margin, and it's otherwise too close to tell if one is within that margin. Signs are counted likewise. A percentage is null where the mean size is within the margin. Agreement between methods doesn't show that they're right.", "quantities": [{"quantity": "the incorporation energy, in eV", "methods_and_checks": ["Plane-wave PAW DFT on slabs in the DFT code, with no zero-point terms. A learned potential proposed the structures, r²SCAN+rVV10 converged them, and any other method is a single point on those. This sort of energy hasn't been checked against measurements. RPBE has no dispersion term, so can put a state that dispersion binds, as it does a large adsorbed molecule, far too high. The methods' agreement is therefore also counted without it."], "members": [{"member": "AlN", "r²SCAN+rVV10": 1.18, "HSE06-D3(BJ)": 1.12, "rev-vdW-DF2": 1.14, "RPBE": 1.15, "ωB97M-V": 1.2}, {"member": "GaN", "r²SCAN+rVV10": -0.51, "HSE06-D3(BJ)": -0.56, "rev-vdW-DF2": -0.53, "RPBE": -0.52, "ωB97M-V": -0.55}, {"member": "InN", "r²SCAN+rVV10": -1.57, "HSE06-D3(BJ)": -1.66, "rev-vdW-DF2": -1.44, "RPBE": -1.44}], "agreement": {"margin": 0.03, "all methods but RPBE": {"on_each_member's_sign": {"agree": 3, "disagree": 0}, "on_each_pair's_order": {"agree": 3, "disagree": 0}}, "all methods": {"on_each_member's_sign": {"agree": 3, "disagree": 0}, "on_each_pair's_order": {"agree": 3, "disagree": 0}}, "HSE06-D3(BJ) against r²SCAN+rVV10": {"on_each_member's_sign": {"agree": 3, "disagree": 0}, "on_each_pair's_order": {"agree": 3, "disagree": 0}, "mean_difference": -0.0667, "mean_absolute_difference_as_percent_of_the_mean_size": 6.1, "mean_absolute_difference_in_changes_between_members_as_percent_of_their_mean_size": 1.5}, "rev-vdW-DF2 against r²SCAN+rVV10": {"on_each_member's_sign": {"agree": 3, "disagree": 0}, "on_each_pair's_order": {"agree": 3, "disagree": 0}, "mean_difference": 0.0233, "mean_absolute_difference_as_percent_of_the_mean_size": 5.8, "mean_absolute_difference_in_changes_between_members_as_percent_of_their_mean_size": 6.2}, "ωB97M-V against r²SCAN+rVV10": {"on_each_member's_sign": {"agree": 2, "disagree": 0}, "on_each_pair's_order": {"agree": 1, "disagree": 0}, "mean_difference": -0.01, "mean_absolute_difference_as_percent_of_the_mean_size": 3.6, "mean_absolute_difference_in_changes_between_members_as_percent_of_their_mean_size": 3.6}, "RPBE against r²SCAN+rVV10": {"on_each_member's_sign": {"agree": 3, "disagree": 0}, "on_each_pair's_order": {"agree": 3, "disagree": 0}, "mean_difference": 0.03, "mean_absolute_difference_as_percent_of_the_mean_size": 5.2, "mean_absolute_difference_in_changes_between_members_as_percent_of_their_mean_size": 5.8}}}]}